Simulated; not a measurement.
{"property": "wetting of a surface by a metal: the energies of its first pseudomorphic layers", "metal": "Cu", "substrate": "bare TiC(100)", "series": ["Whole layers on bare TiC(100), by the metal", "Whole layers of Cu, by the substrate"], "slab": "The slab was cut from the bulk crystal, with 4 atomic layers. The lowest 2 are held at the bulk's places. Its cell has 8 atoms. ", "method": "Plane-wave PAW DFT, with a dipole correction, a 16×16 k-mesh shifted off Γ and 0.15 eV of Gaussian smearing, from which the energies are extrapolated to none. r²SCAN+rVV10 (cutoff 450 eV) chose the structures. PBEsol (420 eV), rev-vdW-DF2 (420 eV) and RPBE (420 eV) relaxed those again wherever they give a value, with no wider search. All are on r²SCAN+rVV10's lattice. In the DFT code each final energy had a search for lower electronic states with collinear spins, which doesn't try every magnetic order. There is no spin–orbit, zero-point or thermal term, and no vibrations were calculated. The free atom is in each method's lowest state, which needn't be the real atom's.", "search": "Each layer has one atom in the face's smallest cell. It was relaxed from several symmetric places on each of the lowest stacks so far. Each method then relaxed the best again from a shifted start with no symmetry, while the other places may be saddles. The face's smallest cell allows nothing with a longer period, such as a slightly denser or looser layer, a dislocation, a ripple, or an alloy or antiferromagnetic order within a layer, any of which could lie lower. The clean face is unreconstructed too, which favours wetting where the real one reconstructs.", "definitions": "A layer's energy is the best stack's with it less the best without it, for each atom, over the unstrained bulk metal. If the first is negative, a whole layer is lower than large islands on this bare surface, so the metal wets it in equilibrium. If it's positive, this pseudomorphic layer alone doesn't wet.", "known_errors": "This method missed our own mark against measurements. In r²SCAN+rVV10 the first layer's sign gave the observed growth in 29 of 35 pairs, and wrongly said 'wets' in 1 and 'does not wet' in 5, while guessing that metals alone are wetted gets 29. Most of the latter misses are cobalt's. Real growth needn't be in equilibrium, and no nitride or carbide was among those pairs. On twelve of their own faces, metals' layers, which should be zero, were within 0.04 eV of it (about 1% of their cohesive energies). The smallest cell can hold a layer that isn't stable. ", "layers'_energies_over_the_bulk_metal_eV": {"layer 1": {"r²SCAN+rVV10": 0.89, "PBEsol": 0.81, "rev-vdW-DF2": 0.69, "RPBE": 0.68}, "layer 2": {"r²SCAN+rVV10": -0.44, "PBEsol": -0.42, "rev-vdW-DF2": -0.43, "RPBE": -0.43}, "layer 3": {"r²SCAN+rVV10": 0.27, "PBEsol": 0.25, "rev-vdW-DF2": 0.24, "RPBE": 0.22}}, "agreement_on_the_sign": {"layer 1": "all 4 methods agree", "layer 2": "all 4 methods agree", "layer 3": "all 4 methods agree"}, "first_layer's_change_of_the_surface_energy_J_per_m2": {"r²SCAN+rVV10": 1.54, "PBEsol": 1.38, "rev-vdW-DF2": 1.18, "RPBE": 1.17}, "first_layer's_binding_against_free_atoms_eV": {"r²SCAN+rVV10": 3.24, "PBEsol": 3.27, "rev-vdW-DF2": 2.91, "RPBE": 2.35}, "free_atom's_unpaired_electrons": {"r²SCAN+rVV10": 1.0, "PBEsol": 1.0, "rev-vdW-DF2": 1.0, "RPBE": 1.0}, "bulk_metal_cohesive_energy_eV": {"r²SCAN+rVV10": 4.14, "PBEsol": 4.08, "rev-vdW-DF2": 3.6, "RPBE": 3.04}, "in_r²SCAN+rVV10": {"surface_cell_ang": [[2.542, -1.695], [1.695, 2.542]], "bulk_metal": "fcc, with a = 3.561 Å", "principal_strains_of_the_layers_percent": {"against its own fcc (100)": [21.3, 21.3], "against bcc (100) at the same volume per atom": [8.1, 8.1]}, "clean_slab": {"work_function_eV": 4.52}, "with 1 layer": {"neighbours_beneath_from_the_first_layer_up": ["1 C at 1.90 Å, and straight above C at a depth of 1.90 Å"], "top_layer's_other_places_over_this_one_eV": {"2 C at 2.29 Å and 2 Ti at 2.50 Å": 0.56, "1 Ti at 2.70 Å, and straight above Ti at a depth of 2.70 Å": 1.24}, "bader_charges_from_the_first_layer_up_e": [0.0], "Hirshfeld_moments_from_the_first_layer_up_muB": [0.29], "top_layer's_d_band_centre_within_-10_to_8_eV_of_the_Fermi_level_eV": -2.51, "work_function_eV": 4.57, "atoms_ang": ["Ti 0.000 0.000 2.000", "C 2.118 0.424 2.000", "C 0.000 0.000 4.160", "Ti 2.118 0.424 4.160", "Ti 0.000 0.000 6.291", "C 2.118 0.424 6.328", "Ti 2.118 0.424 8.406", "C 0.000 0.000 8.478", "Cu 0.000 0.000 10.377"]}, "with 2 layers": {"neighbours_beneath_from_the_first_layer_up": ["1 C at 1.94 Å, and straight above C at a depth of 1.94 Å", "4 Cu at 2.43 Å, and straight above Ti at a depth of 3.11 Å"], "bader_charges_from_the_first_layer_up_e": [0.04, -0.06], "Hirshfeld_moments_from_the_first_layer_up_muB": [0.0, 0.0], "top_layer's_d_band_centre_within_-10_to_8_eV_of_the_Fermi_level_eV": -1.98, "work_function_eV": 4.44, "atoms_ang": ["Ti 0.000 0.000 2.000", "C 2.118 0.424 2.000", "C 0.000 0.000 4.160", "Ti 2.118 0.424 4.160", "Ti 0.000 0.000 6.298", "C 2.118 0.424 6.324", "Ti 2.118 0.424 8.414", "C 0.000 0.000 8.461", "Cu 0.000 0.000 10.400", "Cu 2.118 0.424 11.523"]}, "with 3 layers": {"neighbours_beneath_from_the_first_layer_up": ["1 C at 1.93 Å, and straight above C at a depth of 1.93 Å", "4 Cu at 2.51 Å, and straight above Ti at a depth of 3.25 Å", "1 Cu at 2.42 Å and 4 Cu at 2.44 Å, and straight above Cu at a depth of 2.42 Å"], "bader_charges_from_the_first_layer_up_e": [0.06, -0.06, -0.02], "Hirshfeld_moments_from_the_first_layer_up_muB": [0.0, 0.0, 0.0], "top_layer's_d_band_centre_within_-10_to_8_eV_of_the_Fermi_level_eV": -2.31, "work_function_eV": 4.47, "atoms_ang": ["Ti 0.000 0.000 2.000", "C 2.118 0.424 2.000", "C 0.000 0.000 4.160", "Ti 2.118 0.424 4.160", "Ti 0.000 0.000 6.301", "C 2.118 0.424 6.327", "Ti 2.118 0.424 8.416", "C 0.000 0.000 8.456", "Cu 0.000 0.000 10.382", "Cu 2.118 0.424 11.663", "Cu 4.237 0.847 12.806"]}}, "run_times": ["r²SCAN+rVV10 relaxation of a clean slab (8 atoms): 42 s on 16 vCPUs (AMD EPYC).", "r²SCAN+rVV10 relaxation of whole layers, with the search for lower states, in the DFT code, 8 runs (9 to 11 atoms): 58 to 219 s each on 8 vCPUs (AMD EPYC).", "r²SCAN+rVV10 relaxation of whole layers from a shifted start, with no symmetry, in the DFT code, 7 runs (9 to 11 atoms): 32 to 84 s each on 8 vCPUs (AMD EPYC).", "PBEsol relaxation of a clean slab (8 atoms): 7 s on 16 vCPUs (AMD EPYC).", "PBEsol relaxation of whole layers, with the search for lower states, in the DFT code, 3 runs (9 to 11 atoms): 29 to 33 s each on 8 vCPUs (AMD EPYC).", "PBEsol relaxation of whole layers from a shifted start, with no symmetry, in the DFT code, 3 runs (9 to 11 atoms): 20 to 31 s each on 8 vCPUs (AMD EPYC).", "rev-vdW-DF2 relaxation of a clean slab (8 atoms): 9 s on 16 vCPUs (AMD EPYC).", "rev-vdW-DF2 relaxation of whole layers, with the search for lower states, in the DFT code, 3 runs (9 to 11 atoms): 32 to 41 s each on 8 vCPUs (AMD EPYC).", "rev-vdW-DF2 relaxation of whole layers from a shifted start, with no symmetry, in the DFT code, 3 runs (9 to 11 atoms): 22 to 28 s each on 8 vCPUs (AMD EPYC).", "RPBE relaxation of a clean slab (8 atoms): 9 s on 16 vCPUs (AMD EPYC).", "RPBE relaxation of whole layers, with the search for lower states, in the DFT code, 3 runs (9 to 11 atoms): 31 to 36 s each on 8 vCPUs (AMD EPYC).", "RPBE relaxation of whole layers from a shifted start, with no symmetry, in the DFT code, 3 runs (9 to 11 atoms): 24 to 33 s each on 8 vCPUs (AMD EPYC).", "r²SCAN+rVV10 single point of a clean slab, with the search for lower states, in the DFT code (8 atoms): 41 s on 16 vCPUs (AMD EPYC).", "r²SCAN+rVV10 states of a free atom in the DFT code (1 atoms): 31 s on 8 vCPUs (AMD EPYC).", "r²SCAN+rVV10 relaxation of a bulk metal in the DFT code (1 atoms): 8 s on 8 vCPUs (AMD EPYC).", "PBEsol single point of a clean slab, with the search for lower states, in the DFT code (8 atoms): 27 s on 16 vCPUs (AMD EPYC).", "PBEsol states of a free atom in the DFT code (1 atoms): 11 s on 8 vCPUs (AMD EPYC).", "PBEsol relaxation of a bulk metal in the DFT code (1 atoms): 7 s on 8 vCPUs (AMD EPYC).", "rev-vdW-DF2 single point of a clean slab, with the search for lower states, in the DFT code (8 atoms): 26 s on 16 vCPUs (AMD EPYC).", "rev-vdW-DF2 states of a free atom in the DFT code (1 atoms): 23 s on 8 vCPUs (AMD EPYC).", "rev-vdW-DF2 relaxation of a bulk metal in the DFT code (1 atoms): 8 s on 8 vCPUs (AMD EPYC).", "RPBE single point of a clean slab, with the search for lower states, in the DFT code (8 atoms): 24 s on 16 vCPUs (AMD EPYC).", "RPBE states of a free atom in the DFT code (1 atoms): 11 s on 8 vCPUs (AMD EPYC).", "RPBE relaxation of a bulk metal in the DFT code (1 atoms): 6 s on 8 vCPUs (AMD EPYC)."]}